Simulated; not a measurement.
{"formula": "Rb2TlCu2Cl6", "space_group": "P-1", "property": "Bader charges", "method": {"name": "r²SCAN+U+rVV10 (U = 3 eV on Cu), with Bader's analysis of the density", "program": "our DFT code", "known_error": "In our tests on over 100 crystals, our DFT code's and VASP's mean charges of an element differed by 0.01 e in the median, and by about 0.3 e at most, in perchlorates, where our DFT code's match a calculation with all the electrons."}, "notes": ["Sites are numbered by element in the order of the structure's list, and are given only where an element's atoms differ by 0.05 e or more.", "A Bader charge is not an oxidation state: in a salt it's usually smaller, and in an alloy it also counts how the atoms share the space.", "Our own script averages the atoms' charges, and gives any maximum of the density on a bond between two like atoms of a non-metal or metalloid to those atoms.", "Electrons between the atoms, as in an electride, count as an atom's unless the density has a maximum there.", "The values leave out spin–orbit coupling."], "caution": "The crystal's structure or ground state is in some doubt; see the notes after the results.", "values": {"mean_charges_e": {"Rb": 0.88, "Tl": 0.93, "Cu": 0.66, "Cl": -0.67}, "charges_of_unlike_sites_e": {"Tl1": 0.77, "Tl2": 1.1, "Cl1": -0.66, "Cl2": -0.63, "Cl3": -0.63, "Cl4": -0.71, "Cl5": -0.64, "Cl6": -0.72}, "mean_basin_volumes_Å3": {"Rb": 29.0, "Tl": 25.5, "Cu": 14.4, "Cl": 31.9}}, "structure": {"cell": {"a": 7.431, "b": 7.56, "c": 12.241, "alpha": 86.52, "beta": 89.42, "gamma": 62.92}, "sites": [["Rb", "2i", 0.1181, 0.693, 0.3704], ["Rb", "2i", 0.3561, 0.2893, 0.0833], ["Tl", "1a", 0, 0, 0], ["Tl", "1f", 0.5, 0, 0.5], ["Cu", "2i", 0.1283, 0.6859, 0.6947], ["Cu", "2i", 0.36, 0.33, 0.7848], ["Cl", "2i", 0.1302, 0.625, 0.8776], ["Cl", "2i", 0.2137, 0.2001, 0.3404], ["Cl", "2i", 0.2422, 0.8627, 0.5866], ["Cl", "2i", 0.2448, 0.1139, 0.8477], ["Cl", "2i", 0.3066, 0.3733, 0.5972], ["Cl", "2i", 0.3437, 0.706, 0.1474]], "relaxed_in": "r²SCAN+U+rVV10 (U = 3 eV on Cu)", "starting_structure": "a guess, made by putting other elements into a known structure and scaling its cell"}, "ground_state": {"method": "r²SCAN+U+rVV10", "program": "our DFT code", "energy_above_hull_meV_per_atom": 53, "magnetic_order": "none", "kind_of_order_is_decided_in_this_method": false}, "notes_on_the_results": {"notes": ["The remaining notes are on the crystal's structure and ground state.", "The crystal's relaxation began in space group C2/m with 11 atoms in the primitive cell, and didn't keep that symmetry.", "A rougher run with a net moment of 1 μB held in the primitive cell lay 19.2 meV per atom lower, so a state with moments probably lies lower.", "The ground state's Fermi level lies about 0.5 eV below a gap of about 3.2 eV, with 2 holes between them for every 22 atoms.", "The crystal comes out as a metal with its U, which suits insulators: a U favours moments, and an order of charges or orbitals that would open a gap can be missed."]}, "run_times": {"this_property": ["Our DFT code, r²SCAN+U+rVV10 single point with Bader charges (44 atoms, 72 k-points): 5.8 min on 16 vCPUs (Intel Xeon)."]}}